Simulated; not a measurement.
{"material": "Pm-3m VTc(111) on Pnma GeS(100)", "family": "metals on semiconductors and insulators", "design": {"substrate": "GeS", "film": "VTc", "fit": 1}, "method": "One abrupt interface between two stoichiometric slabs in vacuum, at 0 K, with the film strained to the substrate. Indices are on the axes of each space group's standard setting. Each crystal was relaxed beforehand in r²SCAN+rVV10 in VASP. The learned potential PET-MAD ranked its faces and endings, and with D3 chose the arrangement, and but for magnetic metals and some other magnets set the film's thinning and inner displacements and each slab's far face, which DFT holds as they are. r²SCAN+rVV10 in our DFT code (PAW, 480 eV, dipole correction) relaxed up to 6 Å on each side of the interface, and the same atoms of each slab alone, for up to three pairs of endings. The values are those of the pair with the highest work of separation less the cost of its two cuts, which is the potential's less what the bare slabs gain in DFT. Band edges are those of the unstrained bulk crystals in HSE06, plus any spin–orbit shift from r²SCAN in VASP, lined up by the atoms' potentials in each slab's middle, and followed to the interface along any field there.", "check_against_measurements": {"summary": "The barriers were compared with published measurements on 249 pairs, whatever face was measured and with a pair's two barriers related by its measured gap, and were 0.45 eV off for electrons and 0.53 for holes (root mean square), with the largest misses on wide gaps. Their differences between two substrates under one metal beat predicting none, though for electrons only narrowly without the gaps of over 5 eV, but those between two metals on one substrate didn't: they were 0.44 eV off against 0.38, though 70% of those measured at 0.2 eV or more had the right sign. The works were compared with those of 62 pairs, mostly from liquid drops on ceramics or glass and then raised by 28% (the median by which the solid metals' calculated surface energies exceed their liquids' measured surface tensions), and were 0.76 J/m² too high on average, most of all on nitrides, SiC and diamond, and their differences were worse than predicting none (1.04 against 0.54 J/m²). The dipole is unchecked. Where two metals' barriers were calculated to differ by 0.65 eV or more, the measured difference was typically a third of that, so a ranking of metals is the calculation's, and may not hold in real contacts. The 25 electron barriers that were calculated at 0.6 eV or less, with 1.5 eV or more for holes, were 0.5 eV too low on average. About a fifth of the library was added after this comparison: most of its magnets, ordered alloys and semimetals, every crystal of over 24 atoms, and those with Pr, Nd or a noble gas. Eleven electron barriers with those metals, seven of them Cr's, were then 0.77 eV off, or 0.43 without Cr on BN, which was 2.2 eV too low. Three more were stopped unfinished.", "properties": {"electron barrier": {"bar": "missed, with an error in a change of substrate of 0.63 eV, against a bar of 0.40 and 1.31 for predicting no change", "least_change_taken_as_resolved": "0.65 eV"}, "hole barrier": {"bar": "missed, with an error in a change of substrate of 0.80 eV, against a bar of 0.40 and 1.71 for predicting no change", "least_change_taken_as_resolved": "0.8 eV"}}, "failed": {"a barrier's change between two metals on one substrate": "an error of 0.44 eV, against a bar of 0.40 and 0.38 for predicting no change", "work of separation": "an error in a change of 1.04 J/m², against a bar of 0.45 and 0.54 for predicting no change"}}, "known_limit": "Against measurements of liquid metals on crystals with a gap, this method's works of separation did worse than predicting no change. They are those of ideal, clean faces, and can be many times the measured ones, above all on diamond, SiC and nitrides.", "warnings": ["Nothing tests how far the two crystals would react in time, or whether this interface could be grown. Other faces, endings or oxygen contents can give very different values."], "substrate": {"formula": "GeS", "space_group": "Pnma", "lattice_lengths_A": [10.519, 3.602, 4.409], "face": "(100)", "cells_in_the_ending": 1, "outer_planes_before_relaxing": "GeS, GeS at 2.5 Å", "on_the_relaxed_bare_face": "each element's outermost atom lies at a depth of 0.0 Å for Ge and 0.3 Å for S", "hse06_gap_eV": 1.69, "r2scan_rvv10_gap_without_spin_orbit_coupling_eV": 1.3, "spin_orbit_coupling_included": true, "bare_ionisation_energy_eV": 5.15, "bare_electron_affinity_eV": 3.47}, "film": {"formula": "VTc", "space_group": "Pm-3m", "lattice_lengths_A": [3.003, 3.003, 3.003], "face": "(111)", "cells_in_the_ending": 1, "outer_planes_before_relaxing": "Tc, V at 0.9 Å, Tc at 1.7 Å, V at 2.6 Å", "on_the_relaxed_bare_face": "each element's outermost atom lies at a depth of 0.0 Å for Tc and 0.7 Å for V", "note": "The lattice lengths are the unstrained crystal's, and the bare levels the strained film's.", "bare_work_function_eV": 4.24}, "fit": "2 cells of VTc(111) on 2 of GeS(100), with [10-1] along [001], in 31.8 Å² and 68 atoms; the film is strained by +3.8% and −2.1% in the plane and −0.5% along its normal", "values": {"electron_barrier_eV": 0.99, "hole_barrier_eV": 0.7, "work_of_separation_J_per_m2": 3.12, "shortest_distance_across_A": 2.37, "interface_dipole_eV": -0.22}, "standard_errors": {}, "definitions": {"electron_barrier_eV": "The substrate's conduction edge less the Fermi level.", "hole_barrier_eV": "The Fermi level less the substrate's valence edge.", "work_of_separation_J_per_m2": "The energy to part the interface into two relaxed slabs, with the film still strained.", "shortest_distance_across_A": "The shortest distance between an atom of the substrate and one of the film.", "interface_dipole_eV": "How far joining raises the film's levels against the substrate's, from where a common vacuum level puts them."}, "search": ["the learned potential PET-MAD, with D3's dispersion, relaxed 32 placings of 2 pairs of endings, and has a work of separation of 3.15 J/m² for this one", "GeS ends, before relaxing and in one cell of its face, in GeS, GeS at 2.5 Å", "VTc ends, before relaxing and in one cell of its face, in Tc, V at 0.9 Å, Tc at 1.7 Å, V at 2.6 Å"], "other_endings": ["in the same DFT with VTc ending in V, Tc at 0.9 Å, V at 1.7 Å, Tc at 2.6 Å, which ranks 0.38 J/m² behind: electron barrier 0.96 eV, hole barrier 0.73 eV, dipole −0.38 eV and work of separation 2.75 J/m², with a bare work function of 4.04 eV for VTc and V–S nearest across (its joined cell's furthest atom, of S, moved 1.22 Å; less sure, for a rearranged joined cell and the start of a reaction or of mixing)"], "bonding": "shortest distance across 2.37 Å (Tc–S, the film's atom first); contacts within 1.17 times their covalent radii and 0.7 Å of both atoms' shortest: Tc–S 9.4 per nm² at 2.37–2.62 Å, V–S 3.1 per nm² at 2.39 Å, Tc–Ge 18.9 per nm² at 2.50–2.97 Å, V–Ge 12.6 per nm² at 2.59–3.09 Å", "structure": {"cell_A": [[0.0, 4.409, 0.0], [-7.204, 0.0, 0.0], [0.0, 0.0, 50.4]], "symbols": "Ge S S Ge Ge S S Ge Ge S S Ge Ge S S Ge Ge S S Ge Ge S S Ge Ge S S Ge Ge S S Ge Ge S S Ge Ge S S Ge V Tc V Tc V Tc V Tc V Tc V Tc V Tc V Tc V Tc V Tc V Tc V Tc V Tc V Tc", "substrate_atoms": 40, "positions_from_the_learned_potential_A": [[-0.9, 2.65, 7.08], [-2.7, 4.25, 7.39], [-0.9, 2.06, 9.43], [-2.7, 0.46, 9.73], [-0.9, 3.83, 12.45], [-2.7, 2.24, 12.74], [-0.9, 0.03, 14.81], [-2.7, 1.63, 15.11], [-0.9, 2.78, 17.71], [-2.7, 4.38, 18.0], [-0.9, 2.17, 20.07], [-2.7, 0.58, 20.37], [-0.9, 3.83, 22.97], [-2.7, 2.24, 23.26], [-0.9, 0.03, 25.33], [-2.7, 1.63, 25.63], [-0.78, 2.8, 28.81], [-2.69, 4.33, 28.69], [-0.99, 3.0, 31.32], [-3.04, 0.27, 30.97], [-4.5, 2.65, 7.08], [-6.3, 4.25, 7.39], [-4.5, 2.06, 9.43], [-6.3, 0.46, 9.73], [-4.5, 3.83, 12.45], [-6.3, 2.24, 12.74], [-4.5, 0.03, 14.81], [-6.3, 1.63, 15.11], [-4.5, 2.78, 17.71], [-6.3, 4.38, 18.0], [-4.5, 2.17, 20.07], [-6.3, 0.58, 20.37], [-4.5, 3.83, 22.97], [-6.3, 2.24, 23.26], [-4.5, 0.03, 25.33], [-6.3, 1.63, 25.63], [-4.6, 2.89, 28.04], [-6.31, 4.39, 28.54], [-4.52, 2.1, 30.39], [-5.91, 0.72, 31.61], [-3.22, 0.9, 43.32], [-4.43, 3.1, 42.59], [-5.66, 0.9, 41.89], [-3.25, 0.9, 40.97], [-4.46, 3.1, 40.09], [-5.67, 0.9, 39.27], [-3.3, 0.9, 38.41], [-4.5, 3.1, 37.56], [-5.73, 0.9, 36.71], [-3.33, 0.9, 35.86], [-4.55, 3.11, 35.04], [-5.77, 0.92, 34.18], [-3.41, 0.92, 33.42], [-4.57, 3.21, 32.46], [-6.83, 3.1, 43.32], [-0.83, 0.89, 42.59], [-2.06, 3.1, 41.89], [-6.86, 3.1, 40.97], [-0.86, 0.9, 40.09], [-2.07, 3.1, 39.27], [-6.9, 3.1, 38.41], [-0.9, 0.9, 37.55], [-2.11, 3.1, 36.65], [-6.94, 3.1, 35.85], [-0.93, 0.89, 34.94], [-2.18, 3.1, 34.13], [-6.89, 3.07, 33.27], [-1.06, 0.87, 32.42]], "relaxed_positions_A": [[-0.9, 2.65, 7.08], [-2.7, 4.25, 7.39], [-0.9, 2.06, 9.43], [-2.7, 0.46, 9.73], [-0.9, 3.83, 12.45], [-2.7, 2.24, 12.74], [-0.9, 0.03, 14.81], [-2.7, 1.63, 15.11], [-0.9, 2.78, 17.71], [-2.7, 4.38, 18.0], [-0.9, 2.17, 20.07], [-2.7, 0.58, 20.37], [-0.9, 3.83, 22.97], [-2.7, 2.24, 23.26], [-0.9, 0.03, 25.33], [-2.7, 1.63, 25.63], [-0.75, 2.79, 28.7], [-2.67, 4.33, 28.63], [-1.04, 2.99, 31.21], [-2.99, 0.21, 30.93], [-4.5, 2.65, 7.08], [-6.3, 4.25, 7.39], [-4.5, 2.06, 9.43], [-6.3, 0.46, 9.73], [-4.5, 3.83, 12.45], [-6.3, 2.24, 12.74], [-4.5, 0.03, 14.81], [-6.3, 1.63, 15.11], [-4.5, 2.78, 17.71], [-6.3, 4.38, 18.0], [-4.5, 2.17, 20.07], [-6.3, 0.58, 20.37], [-4.5, 3.83, 22.97], [-6.3, 2.24, 23.26], [-4.5, 0.03, 25.33], [-6.3, 1.63, 25.63], [-4.58, 2.89, 28.02], [-6.29, 4.4, 28.55], [-4.45, 2.07, 30.38], [-5.9, 0.72, 31.57], [-3.26, 0.92, 43.34], [-4.47, 3.12, 42.61], [-5.69, 0.92, 41.92], [-3.29, 0.92, 41.0], [-4.49, 3.12, 40.12], [-5.71, 0.92, 39.3], [-3.33, 0.92, 38.43], [-4.52, 3.13, 37.56], [-5.75, 0.92, 36.72], [-3.36, 0.92, 35.85], [-4.56, 3.12, 35.03], [-5.78, 0.93, 34.18], [-3.41, 0.94, 33.37], [-4.57, 3.21, 32.46], [-6.86, 3.12, 43.34], [-0.87, 0.91, 42.61], [-2.09, 3.12, 41.92], [-6.89, 3.12, 41.0], [-0.89, 0.92, 40.12], [-2.11, 3.12, 39.3], [-6.93, 3.12, 38.43], [-0.93, 0.92, 37.55], [-2.13, 3.12, 36.67], [-6.95, 3.12, 35.83], [-0.94, 0.91, 34.96], [-2.17, 3.13, 34.16], [-6.92, 3.07, 33.2], [-1.07, 0.92, 32.41]], "largest_force_eV_per_A": 0.051}, "run_times": ["structure search with the learned potential PET-MAD and D3 (68 atoms): 153 s on 16 vCPUs (AMD EPYC).", "r²SCAN+rVV10 potentials and edges of a bulk crystal in our DFT code (8 atoms): 6 s on 16 vCPUs (Intel Xeon).", "HSE06 band edges of a bulk crystal in our DFT code (8 atoms): 6 s on 16 vCPUs (AMD EPYC).", "r²SCAN+rVV10 relaxation of a slab in our DFT code, 5 runs (28 to 68 atoms): 48 to 180 s each on 16 vCPUs (Intel Xeon).", "r²SCAN+rVV10 single point of a slab in our DFT code, 5 runs (28 to 68 atoms): 59 to 394 s each on 16 vCPUs (Intel Xeon)."]}